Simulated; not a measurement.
{"material": "I-42d CuInSe₂(110) on Fm-3m LiI(110)", "family": "junctions of semiconductors and insulators", "design": {"substrate": "LiI", "film": "CuInSe2", "fit": 1}, "method": "One abrupt interface between two stoichiometric slabs in vacuum, at 0 K, with the film strained to the substrate. Indices are on the axes of each space group's standard setting. Each crystal was relaxed beforehand in r²SCAN+rVV10 in VASP. The learned potential PET-MAD ranked its faces and endings, and with D3 chose the arrangement, and but for magnetic metals and some other magnets set the film's thinning and inner displacements and each slab's far face, which DFT holds as they are. r²SCAN+rVV10 in our DFT code (PAW, 480 eV, dipole correction) relaxed up to 6 Å on each side of the interface, and the same atoms of each slab alone, for up to three pairs of endings. The values are those of the pair with the highest work of separation less the cost of its two cuts, which is the potential's less what the bare slabs gain in DFT. Band edges are those of the unstrained bulk crystals in HSE06, plus any spin–orbit shift from r²SCAN in VASP, lined up by the atoms' potentials in each slab's middle, and followed to the interface along any field there.", "check_against_measurements": {"summary": "The valence offsets were compared with published measurements on 103 pairs, whatever face was measured, and the conduction offsets on 40, many of them derived from measured gaps. They were 0.91 and 0.93 eV off (root mean square). Half of the valence offsets were within 0.38 eV, but 19 missed by over 1 eV, and the worst by 3.9 eV. Sorted afterwards, those with a face that is said to be made neutral by a partly filled plane, or with a warning of a field, did no better than predicting no change, and those with a gap of over 6 eV were about 1.2 eV off. The work and the dipole are unchecked. About a fifth of the library was added after this comparison: most of its magnets, ordered alloys and semimetals, every crystal of over 24 atoms, and those with Pr, Nd or a noble gas.", "properties": {"valence offset": {"bar": "missed, with a mean error in a change of 0.92 eV, against a bar of 0.35 and 1.76 for predicting no change", "least_change_taken_as_resolved": "0.95 eV"}, "conduction offset": {"bar": "missed, with a mean error in a change of 0.70 eV, against a bar of 0.35 and 1.42 for predicting no change", "least_change_taken_as_resolved": "0.95 eV"}}}, "known_limit": "Our DFT code often warns that a k-mesh, which is shifted off Γ, lacks the crystal's symmetry. For 107 bulk crystals with that warning, the HSE06 gaps were within 0.1 eV of VASP's. Its effect on the slabs is untested.", "warnings": ["Nothing tests how far the two crystals would react in time, or whether this interface could be grown. Other faces, endings or oxygen contents can give very different values."], "caution": "Some of these results are doubtful; see the notes after them.", "substrate": {"formula": "LiI", "space_group": "Fm-3m", "lattice_lengths_A": [5.97, 5.97, 5.97], "face": "(110)", "cells_in_the_ending": 1, "outer_planes_before_relaxing": "LiI, LiI at 2.1 Å", "on_the_relaxed_bare_face": "each element's outermost atom lies at a depth of 0.0 Å for I and 0.4 Å for Li", "hse06_gap_eV": 4.96, "r2scan_rvv10_gap_without_spin_orbit_coupling_eV": 4.96, "spin_orbit_coupling_included": true, "bare_ionisation_energy_eV": 6.29, "bare_electron_affinity_eV": 1.33}, "film": {"formula": "CuInSe2", "space_group": "I-42d", "lattice_lengths_A": [5.786, 5.786, 11.613], "face": "(110)", "cells_in_the_ending": 1, "outer_planes_before_relaxing": "CuInSe₂, CuInSe₂ at 2.2 Å", "on_the_relaxed_bare_face": "each element's outermost atom lies at a depth of 0.0 Å for Se, 0.8 Å for Cu and 0.8 Å for In", "note": "The lattice lengths are the unstrained crystal's, and the bare levels the strained film's.", "hse06_gap_eV": 0.74, "r2scan_rvv10_gap_without_spin_orbit_coupling_eV": 0.03, "spin_orbit_coupling_included": true, "bare_ionisation_energy_eV": 5.56, "bare_electron_affinity_eV": 4.82}, "fit": "1 cell of CuInSe₂(110) on 2 of LiI(110), with [1-1-1] along [1-1-2], in 50.4 Å² and 80 atoms; the film is strained by +3.2% and +2.8% in the plane and −2.5% along its normal", "values": {"valence_offset_eV": 1.25, "conduction_offset_eV": -2.97, "work_of_separation_J_per_m2": 0.57, "shortest_distance_across_A": 2.62, "interface_dipole_eV": 0.51, "alignment": "straddling (type I), with the lower conduction edge in CuInSe₂ and the higher valence edge in CuInSe₂"}, "standard_errors": {}, "definitions": {"valence_offset_eV": "The film's valence edge less the substrate's.", "conduction_offset_eV": "The film's conduction edge less the substrate's.", "work_of_separation_J_per_m2": "The energy to part the interface into two relaxed slabs, with the film still strained.", "shortest_distance_across_A": "The shortest distance between an atom of the substrate and one of the film.", "interface_dipole_eV": "How far joining raises the film's levels against the substrate's, from where a common vacuum level puts them."}, "search": ["the learned potential PET-MAD, with D3's dispersion, relaxed 32 placings, and has a work of separation of 0.59 J/m² for this one", "LiI ends, before relaxing and in one cell of its face, in LiI, LiI at 2.1 Å", "CuInSe₂ ends, before relaxing and in one cell of its face, in CuInSe₂, CuInSe₂ at 2.2 Å"], "other_endings": [], "bonding": "shortest distance across 2.62 Å (Se–Li, the film's atom first); contacts within 1.17 times their covalent radii and 0.7 Å of both atoms' shortest: Se–Li 4.0 per nm² at 2.62–2.71 Å, Cu–I 2.0 per nm² at 2.82 Å, Cu–Li 2.0 per nm² at 2.87 Å, In–I 2.0 per nm² at 2.91 Å", "structure": {"cell_A": [[4.222, 5.97, 0.0], [-4.222, 5.97, 0.0], [0.0, 0.0, 53.76]], "symbols": "Li I Li I Li I Li I Li I Li I Li I Li I Li I Li I Li I Li I Li I Li I Li I Li I Li I Li I Se Cu In Se Se Cu In Se Se Cu In Se Se Cu In Se Se Cu In Se Se Cu In Se Se Cu In Se Se Cu In Se Se Cu In Se Se Cu In Se Se Cu In Se", "substrate_atoms": 36, "positions_from_the_learned_potential_A": [[0.0, 0.01, 7.79], [0.01, 2.99, 7.36], [-2.1, 8.96, 9.29], [-2.11, 5.97, 9.57], [0.0, 0.0, 11.7], [-0.0, 2.98, 11.62], [-2.11, 8.96, 13.7], [-2.11, 5.97, 13.7], [0.0, 0.0, 15.81], [-0.0, 2.99, 15.81], [2.11, 2.99, 17.92], [-2.11, 5.97, 17.92], [4.19, 5.95, 19.96], [0.02, 2.98, 20.0], [-2.08, 8.96, 22.08], [-2.1, 5.98, 22.02], [-0.0, 0.08, 24.07], [0.19, 2.95, 24.14], [0.0, 5.98, 7.79], [0.01, 8.96, 7.36], [-2.1, 2.99, 9.29], [2.11, 5.97, 9.57], [0.0, 5.97, 11.7], [-0.0, 8.95, 11.62], [2.11, 8.96, 13.7], [2.11, 5.97, 13.7], [0.0, 5.97, 15.81], [-0.0, 8.96, 15.81], [2.11, 8.96, 17.92], [2.11, 5.97, 17.92], [0.02, 5.99, 19.95], [0.02, 8.96, 20.03], [-1.94, 2.9, 22.14], [2.1, 5.96, 22.13], [-0.36, 5.61, 24.07], [0.19, 9.12, 24.14], [2.48, 6.23, 46.27], [0.41, 7.29, 45.6], [0.58, 1.23, 45.57], [-1.49, 6.17, 46.4], [0.57, 9.29, 44.33], [-1.73, 4.93, 44.37], [2.51, 4.65, 44.21], [0.24, 3.34, 44.11], [-1.77, 6.27, 42.34], [0.43, 1.72, 42.3], [0.47, 7.68, 42.25], [2.68, 6.24, 42.11], [0.57, 3.25, 40.37], [2.56, 4.68, 40.25], [-1.66, 4.68, 40.25], [0.32, 9.22, 40.13], [2.43, 6.23, 38.37], [0.45, 7.67, 38.25], [0.45, 1.69, 38.25], [-1.54, 6.23, 38.13], [0.57, 9.22, 36.38], [-1.67, 4.68, 36.26], [2.56, 4.68, 36.26], [0.32, 3.25, 36.14], [-1.79, 6.23, 34.38], [0.45, 1.7, 34.26], [0.45, 7.66, 34.26], [2.68, 6.23, 34.14], [0.57, 3.25, 32.39], [2.56, 4.68, 32.27], [-1.66, 4.68, 32.27], [0.32, 9.22, 32.15], [2.42, 6.24, 30.41], [0.42, 7.66, 30.28], [0.44, 1.69, 30.27], [-1.55, 6.22, 30.14], [0.59, 9.3, 28.48], [-1.64, 4.76, 28.18], [2.54, 4.67, 28.31], [0.31, 3.25, 28.16], [-1.75, 6.12, 26.22], [0.49, 1.5, 26.51], [0.34, 7.58, 26.58], [2.6, 6.25, 26.25]], "relaxed_positions_A": [[0.0, 0.01, 7.79], [0.01, 2.99, 7.36], [-2.1, 8.96, 9.29], [-2.11, 5.97, 9.57], [0.0, 0.0, 11.7], [-0.0, 2.98, 11.62], [-2.11, 8.96, 13.7], [-2.11, 5.97, 13.7], [0.0, 0.0, 15.81], [0.0, 2.99, 15.81], [2.11, 2.99, 17.92], [-2.11, 5.97, 17.92], [4.19, 5.95, 20.0], [0.02, 2.98, 19.99], [-2.07, 8.95, 22.12], [-2.1, 5.97, 22.03], [-0.0, 0.07, 24.11], [0.19, 2.95, 24.15], [0.0, 5.98, 7.79], [0.01, 8.96, 7.36], [-2.1, 2.99, 9.29], [2.11, 5.97, 9.57], [0.0, 5.97, 11.7], [-0.0, 8.95, 11.62], [2.11, 8.96, 13.7], [2.11, 5.97, 13.7], [0.0, 5.97, 15.81], [0.0, 8.96, 15.81], [2.11, 8.96, 17.92], [2.11, 5.97, 17.92], [0.02, 5.98, 19.99], [0.02, 8.96, 20.02], [-1.94, 2.9, 22.17], [2.1, 5.97, 22.13], [-0.35, 5.61, 24.1], [0.19, 9.11, 24.16], [2.47, 6.23, 46.28], [0.4, 7.29, 45.62], [0.57, 1.23, 45.58], [-1.5, 6.17, 46.42], [0.56, 9.29, 44.35], [-1.74, 4.92, 44.39], [2.5, 4.65, 44.23], [0.23, 3.34, 44.13], [-1.78, 6.26, 42.36], [0.42, 1.72, 42.32], [0.46, 7.68, 42.27], [2.67, 6.24, 42.12], [0.56, 3.25, 40.38], [2.55, 4.68, 40.26], [-1.67, 4.68, 40.26], [0.31, 9.22, 40.15], [2.42, 6.23, 38.39], [0.44, 7.67, 38.27], [0.44, 1.69, 38.27], [-1.55, 6.23, 38.15], [0.56, 9.22, 36.39], [-1.68, 4.68, 36.27], [2.55, 4.68, 36.27], [0.31, 3.25, 36.16], [-1.8, 6.23, 34.4], [0.44, 1.7, 34.28], [0.44, 7.66, 34.28], [2.67, 6.23, 34.16], [0.56, 3.25, 32.4], [2.55, 4.68, 32.28], [-1.67, 4.68, 32.28], [0.31, 9.22, 32.17], [2.42, 6.24, 30.42], [0.42, 7.65, 30.3], [0.44, 1.69, 30.29], [-1.56, 6.22, 30.15], [0.58, 9.3, 28.5], [-1.64, 4.74, 28.2], [2.53, 4.67, 28.33], [0.32, 3.25, 28.19], [-1.77, 6.12, 26.24], [0.48, 1.5, 26.55], [0.32, 7.57, 26.63], [2.58, 6.25, 26.26]], "largest_force_eV_per_A": 0.03}, "notes_on_the_results": {"warnings": ["r²SCAN all but closes CuInSe₂'s gap, so its edges are less sure."]}, "run_times": ["structure search with the learned potential PET-MAD and D3 (80 atoms): 111 s on 16 vCPUs (AMD EPYC).", "r²SCAN+rVV10 potentials and edges of a bulk crystal in our DFT code, 2 runs (2 to 8 atoms): 4 to 10 s each on 16 vCPUs (AMD EPYC).", "HSE06 band edges of a bulk crystal in our DFT code, 2 runs (2 to 8 atoms): 6 to 13 s each on 16 vCPUs (AMD EPYC).", "r²SCAN+rVV10 relaxation of a slab in our DFT code, 3 runs (36 to 80 atoms): 25 to 55 s each on 16 vCPUs (AMD EPYC).", "r²SCAN+rVV10 single point of a slab in our DFT code, 3 runs (36 to 80 atoms): 23 to 89 s each on 16 vCPUs (AMD EPYC)."]}